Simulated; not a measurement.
{"series": "Local modes of S_As–H_i(0) across hosts", "what_changes": "the host", "about": "These values are gathered from the members' own records, and the series may have further members that aren't given here. A pair of members is compared in the methods that have both. The methods disagree on it if two put it in opposite orders, each by more than any stated margin, and it's otherwise too close to tell if one is within that margin. Signs are counted likewise. A percentage is null where the mean size is within the margin. Agreement between methods doesn't show that they're right.", "quantities": [{"quantity": "the harmonic wavenumber of the highest local vibrational mode of the defect's light atoms and their neighbours, in cm⁻¹", "methods_and_checks": ["Plane-wave PAW DFT in VASP, by finite displacements, in cells of 64 to 224 sites. Each method relaxes the defect itself, on one fixed lattice. A mode counts as local only outside the host's phonon bands, so a defect with none may still vibrate faster than one whose mode lies in a gap between them. Another method's value is for the mode that is highest in r²SCAN, though it may not be that method's own highest. It's r²SCAN's value times their ratio, which may be from a smaller cell or fewer k-points. A small v is a vacancy. For modes of H, r²SCAN passed a check against 43 measured lines, mostly stretches, in Si, Ge, III–V and II–VI compounds and oxides. Taking the anharmonic fundamental where one is given, it was 3.3% off on average and 12% at worst, and its changes between defects in one host were 15% off, with the right sign in all 61 that were over 3%. Ten of those stretches have only a harmonic value, which was 5% too high on average. With the same anharmonic shifts, HSE06 was about 4% off (mostly too high), PBEsol 6% (mostly too low) and RPBE 3%."], "members": [{"member": "In₀.₅Ga₀.₅As, with In and Ga in alternate (001) planes (the real alloy is mostly random)", "note": "In r²SCAN it lies 536% above the host's phonon bands. The light atom with the largest share is H (99%), which is nearest to Ga at 1.61 Å.", "r²SCAN": 1700.0, "HSE06": 1678.0, "PBEsol": 1595.0, "RPBE": 1600.0}, {"member": "zinc-blende GaAs", "note": "In r²SCAN it lies 506% above the host's phonon bands. The light atom with the largest share is H (99%), which is nearest to Ga at 1.61 Å.", "r²SCAN": 1728.0, "HSE06": 1700.0, "PBEsol": 1612.0, "RPBE": 1615.0}], "agreement": {"margin": 10.0, "all methods": {"on_each_member's_sign": {"agree": 2, "disagree": 0}, "on_each_pair's_order": {"agree": 1, "disagree": 0}}, "HSE06 against r²SCAN": {"on_each_member's_sign": {"agree": 2, "disagree": 0}, "on_each_pair's_order": {"agree": 1, "disagree": 0}, "mean_difference": -25.0, "mean_absolute_difference_as_percent_of_the_mean_size": 1.5, "mean_absolute_difference_in_changes_between_members_as_percent_of_their_mean_size": 21.4}, "PBEsol against r²SCAN": {"on_each_member's_sign": {"agree": 2, "disagree": 0}, "on_each_pair's_order": {"agree": 1, "disagree": 0}, "mean_difference": -110.0, "mean_absolute_difference_as_percent_of_the_mean_size": 6.4, "mean_absolute_difference_in_changes_between_members_as_percent_of_their_mean_size": 39.3}, "RPBE against r²SCAN": {"on_each_member's_sign": {"agree": 2, "disagree": 0}, "on_each_pair's_order": {"agree": 1, "disagree": 0}, "mean_difference": -106.0, "mean_absolute_difference_as_percent_of_the_mean_size": 6.2, "mean_absolute_difference_in_changes_between_members_as_percent_of_their_mean_size": 46.4}}}]}